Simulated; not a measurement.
{"material": "Immm Ti₃B₄(001) on R3m InSe(0001)", "family": "metals on semiconductors and insulators", "design": {"substrate": "InSe R3m", "film": "Ti3B4", "fit": 1}, "method": "One abrupt interface between two stoichiometric slabs in vacuum, at 0 K, with the film strained to the substrate. Indices are on the axes of each space group's standard setting. Each crystal was relaxed beforehand in r²SCAN+rVV10 in VASP. The learned potential PET-MAD ranked its faces and endings, and with D3 chose the arrangement, and but for magnetic metals and some other magnets set the film's thinning and inner displacements and each slab's far face, which DFT holds as they are. r²SCAN+rVV10 in our DFT code (PAW, 480 eV, dipole correction) relaxed up to 6 Å on each side of the interface, and the same atoms of each slab alone, for up to three pairs of endings. The values are those of the pair with the highest work of separation less the cost of its two cuts, which is the potential's less what the bare slabs gain in DFT. Band edges are those of the unstrained bulk crystals in HSE06, plus any spin–orbit shift from r²SCAN in VASP, lined up by the atoms' potentials in each slab's middle, and followed to the interface along any field there.", "check_against_measurements": {"summary": "The barriers were compared with published measurements on 249 pairs, whatever face was measured and with a pair's two barriers related by its measured gap, and were 0.45 eV off for electrons and 0.53 for holes (root mean square), with the largest misses on wide gaps. Their differences between two substrates under one metal beat predicting none, though for electrons only narrowly without the gaps of over 5 eV, but those between two metals on one substrate didn't: they were 0.44 eV off against 0.38, though 70% of those measured at 0.2 eV or more had the right sign. The works were compared with those of 62 pairs, mostly from liquid drops on ceramics or glass and then raised by 28% (the median by which the solid metals' calculated surface energies exceed their liquids' measured surface tensions), and were 0.76 J/m² too high on average, most of all on nitrides, SiC and diamond, and their differences were worse than predicting none (1.04 against 0.54 J/m²). The dipole is unchecked. Where two metals' barriers were calculated to differ by 0.65 eV or more, the measured difference was typically a third of that, so a ranking of metals is the calculation's, and may not hold in real contacts. The 25 electron barriers that were calculated at 0.6 eV or less, with 1.5 eV or more for holes, were 0.5 eV too low on average. About a fifth of the library was added after this comparison: most of its magnets, ordered alloys and semimetals, every crystal of over 24 atoms, and those with Pr, Nd or a noble gas. Eleven electron barriers with those metals, seven of them Cr's, were then 0.77 eV off, or 0.43 without Cr on BN, which was 2.2 eV too low. Three more were stopped unfinished.", "properties": {"electron barrier": {"bar": "missed, with an error in a change of substrate of 0.63 eV, against a bar of 0.40 and 1.31 for predicting no change", "least_change_taken_as_resolved": "0.65 eV"}, "hole barrier": {"bar": "missed, with an error in a change of substrate of 0.80 eV, against a bar of 0.40 and 1.71 for predicting no change", "least_change_taken_as_resolved": "0.8 eV"}}, "failed": {"a barrier's change between two metals on one substrate": "an error of 0.44 eV, against a bar of 0.40 and 0.38 for predicting no change", "work of separation": "an error in a change of 1.04 J/m², against a bar of 0.45 and 0.54 for predicting no change"}}, "known_limit": "Against measurements of liquid metals on crystals with a gap, this method's works of separation did worse than predicting no change. They are those of ideal, clean faces, and can be many times the measured ones, above all on diamond, SiC and nitrides. Our DFT code often warns that a k-mesh, which is shifted off Γ, lacks the crystal's symmetry. For 107 bulk crystals with that warning, the HSE06 gaps were within 0.1 eV of VASP's. Its effect on the slabs is untested.", "warnings": ["Nothing tests how far the two crystals would react in time, or whether this interface could be grown. Other faces, endings or oxygen contents can give very different values."], "caution": "Some of these results are doubtful; see the notes after them.", "substrate": {"formula": "InSe", "space_group": "R3m", "lattice_lengths_A": [4.022, 4.022, 25.297], "face": "(0001)", "cells_in_the_ending": 1, "outer_planes_before_relaxing": "Se, In at 1.3 Å", "on_the_relaxed_bare_face": "each element's outermost atom lies at a depth of 0.0 Å for Se and 1.3 Å for In", "hse06_gap_eV": 1.12, "r2scan_rvv10_gap_without_spin_orbit_coupling_eV": 0.8, "spin_orbit_coupling_included": true, "bare_ionisation_energy_eV": 5.68, "bare_electron_affinity_eV": 4.55}, "film": {"formula": "Ti3B4", "space_group": "Immm", "lattice_lengths_A": [3.033, 3.254, 13.715], "face": "(001)", "cells_in_the_ending": 1, "outer_planes_before_relaxing": "Ti, B at 0.7 Å, B at 1.7 Å, Ti at 2.5 Å", "on_the_relaxed_bare_face": "each element's outermost atom lies at a depth of 0.0 Å for Ti and 0.7 Å for B", "note": "The lattice lengths are the unstrained crystal's, and the bare levels the strained film's.", "bare_work_function_eV": 4.01}, "fit": "12 cells of Ti₃B₄(001) on 8 of InSe(0001), with [120] along [10-10], in 112.1 Å² and 264 atoms; the film is strained by −1.2% and −4.2% in the plane and +0.9% along its normal", "values": {"electron_barrier_eV": 0.67, "hole_barrier_eV": 0.45, "work_of_separation_J_per_m2": 1.64, "shortest_distance_across_A": 2.22, "interface_dipole_eV": -1.21}, "standard_errors": {}, "definitions": {"electron_barrier_eV": "The substrate's conduction edge less the Fermi level.", "hole_barrier_eV": "The Fermi level less the substrate's valence edge.", "work_of_separation_J_per_m2": "The energy to part the interface into two relaxed slabs, with the film still strained.", "shortest_distance_across_A": "The shortest distance between an atom of the substrate and one of the film.", "interface_dipole_eV": "How far joining raises the film's levels against the substrate's, from where a common vacuum level puts them."}, "search": ["the learned potential PET-MAD, with D3's dispersion, relaxed 32 placings, and has a work of separation of 2.06 J/m² for this one", "InSe ends, before relaxing and in one cell of its face, in Se, In at 1.3 Å", "Ti₃B₄ ends, before relaxing and in one cell of its face, in Ti, B at 0.7 Å, B at 1.7 Å, Ti at 2.5 Å"], "other_endings": [], "bonding": "shortest distance across 2.22 Å (B–Se, the film's atom first); contacts within 1.17 times their covalent radii and 0.7 Å of both atoms' shortest: B–Se 0.9 per nm² at 2.22 Å, Ti–Se 21.4 per nm² at 2.57–2.93 Å, Ti–In 1.8 per nm² at 3.18–3.33 Å", "structure": {"cell_A": [[0.0, 6.966, 0.0], [-16.088, 0.0, 0.0], [0.0, 0.0, 50.4]], "symbols": "Se In In Se Se In In Se Se In In Se Se In In Se Se In In Se Se In In Se Se In In Se Se In In Se Se In In Se Se In In Se Se In In Se Se In In Se Se In In Se Se In In Se Se In In Se Se In In Se Se In In Se Se In In Se Se In In Se Se In In Se Se In In Se Se In In Se Se In In Se Se In In Se Ti B B Ti B B Ti Ti B B Ti B B Ti Ti B B Ti B B Ti Ti B B Ti B B Ti Ti B B Ti B B Ti Ti B B Ti B B Ti Ti B B Ti B B Ti Ti B B Ti B B Ti Ti B B Ti B B Ti Ti B B Ti B B Ti Ti B B Ti B B Ti Ti B B Ti B B Ti Ti B B Ti B B Ti Ti B B Ti B B Ti Ti B B Ti B B Ti Ti B B Ti B B Ti Ti B B Ti B B Ti Ti B B Ti B B Ti Ti B B Ti B B Ti Ti B B Ti B B Ti Ti B B Ti B B Ti Ti B B Ti B B Ti Ti B B Ti B B Ti Ti B B Ti B B Ti", "substrate_atoms": 96, "positions_from_the_learned_potential_A": [[-10.05, 3.49, 6.96], [-12.06, 2.33, 8.24], [-12.07, 2.32, 11.03], [-8.04, 0.0, 12.3], [-12.07, 2.32, 15.41], [-10.06, 1.16, 16.68], [-10.06, 1.16, 19.47], [-12.07, 2.32, 20.74], [-10.06, 1.16, 23.84], [-12.08, 0.01, 25.13], [-14.41, 3.29, 28.52], [-9.22, 0.8, 29.14], [-12.06, 0.01, 6.96], [-14.07, 5.81, 8.24], [-14.08, 5.81, 11.03], [-10.06, 3.48, 12.3], [-14.08, 5.81, 15.41], [-12.07, 4.64, 16.68], [-12.07, 4.64, 19.47], [-14.08, 5.81, 20.74], [-12.07, 4.64, 23.84], [-14.1, 3.49, 25.32], [-15.61, 0.74, 27.81], [-11.1, 3.9, 29.79], [-6.03, 3.49, 6.96], [-8.04, 2.33, 8.24], [-8.04, 2.32, 11.03], [-4.02, 0.0, 12.3], [-8.04, 2.32, 15.41], [-6.03, 1.16, 16.68], [-6.03, 1.16, 19.47], [-8.04, 2.32, 20.74], [-6.03, 1.16, 23.84], [-8.08, 0.0, 25.13], [-9.39, 3.09, 27.7], [-5.75, 1.33, 30.09], [-8.04, 0.01, 6.96], [-10.05, 5.81, 8.24], [-10.06, 5.81, 11.03], [-6.03, 3.48, 12.3], [-10.06, 5.81, 15.41], [-8.04, 4.64, 16.68], [-8.04, 4.64, 19.47], [-10.06, 5.81, 20.74], [-8.04, 4.64, 23.84], [-10.06, 3.49, 25.02], [-11.15, 6.14, 27.75], [-7.58, 4.37, 29.21], [-2.01, 3.49, 6.96], [-4.02, 2.33, 8.24], [-4.02, 2.32, 11.03], [-0.0, 0.0, 12.3], [-4.02, 2.32, 15.41], [-2.01, 1.16, 16.68], [-2.01, 1.16, 19.47], [-4.02, 2.32, 20.74], [-2.01, 1.16, 23.84], [-4.01, 6.97, 24.99], [-5.28, 3.26, 27.83], [-2.33, 1.77, 29.24], [-4.02, 0.01, 6.96], [-6.03, 5.81, 8.24], [-6.03, 5.81, 11.03], [-2.01, 3.48, 12.3], [-6.03, 5.81, 15.41], [-4.02, 4.64, 16.68], [-4.02, 4.64, 19.47], [-6.03, 5.81, 20.74], [-4.02, 4.64, 23.84], [-6.06, 3.51, 25.1], [-7.03, 6.7, 27.74], [-3.85, 5.2, 29.25], [-14.07, 3.49, 6.96], [-16.08, 2.33, 8.24], [-0.0, 2.32, 11.03], [-12.07, 0.0, 12.3], [-0.0, 2.32, 15.41], [-14.08, 1.16, 16.68], [-14.08, 1.16, 19.47], [0.0, 2.32, 20.74], [-14.08, 1.16, 23.84], [-0.02, 6.92, 25.12], [-1.19, 3.83, 27.86], [-12.67, 0.56, 29.73], [-16.08, 0.01, 6.96], [-2.01, 5.81, 8.24], [-2.01, 5.81, 11.03], [-14.08, 3.48, 12.3], [-2.01, 5.81, 15.41], [-16.09, 4.64, 16.68], [0.0, 4.64, 19.47], [-2.01, 5.81, 20.74], [-0.0, 4.64, 23.84], [-2.04, 3.49, 25.15], [-4.04, 0.38, 27.69], [-0.32, 5.98, 29.89], [-13.79, 4.82, 43.44], [-14.46, 6.85, 42.72], [-1.06, 4.53, 41.8], [-15.13, 5.4, 40.92], [-1.06, 4.53, 40.02], [-15.8, 3.95, 39.11], [-0.39, 5.98, 38.37], [-14.46, 6.85, 36.59], [-13.79, 4.82, 35.86], [-15.13, 5.39, 34.94], [-14.47, 3.37, 34.03], [-15.12, 5.39, 33.16], [-0.38, 5.98, 32.39], [-15.75, 3.97, 31.41], [-0.39, 5.98, 43.44], [-1.06, 1.05, 42.72], [-3.74, 5.69, 41.8], [-1.73, 6.56, 40.92], [-3.74, 5.69, 40.02], [-2.4, 5.11, 39.11], [-3.07, 0.18, 38.37], [-1.06, 1.05, 36.59], [-0.39, 5.98, 35.85], [-1.73, 6.56, 34.94], [-1.05, 4.53, 34.04], [-1.74, 6.56, 33.16], [-3.07, 0.17, 32.28], [-2.37, 5.13, 31.43], [-15.14, 1.92, 43.44], [-15.8, 3.95, 42.72], [-2.4, 1.63, 41.8], [-0.39, 2.5, 40.92], [-2.4, 1.63, 40.02], [-1.06, 1.05, 39.11], [-1.73, 3.08, 38.37], [-15.81, 3.95, 36.59], [-15.14, 1.92, 35.85], [-0.38, 2.5, 34.92], [-15.8, 0.47, 34.04], [-0.38, 2.5, 33.12], [-1.71, 3.1, 32.25], [-1.08, 1.02, 31.43], [-3.07, 0.18, 43.44], [-3.74, 2.21, 42.72], [-6.42, 6.85, 41.8], [-4.41, 0.76, 40.92], [-6.42, 6.85, 40.02], [-5.08, 6.27, 39.11], [-5.75, 1.34, 38.37], [-3.74, 2.21, 36.59], [-3.07, 0.18, 35.86], [-4.41, 0.75, 34.94], [-3.74, 5.68, 34.04], [-4.4, 0.74, 33.16], [-5.76, 1.33, 32.37], [-5.05, 6.23, 31.46], [-1.73, 3.08, 43.44], [-2.4, 5.11, 42.72], [-5.08, 2.79, 41.8], [-3.07, 3.66, 40.92], [-5.08, 2.79, 40.02], [-3.74, 2.21, 39.11], [-4.41, 4.24, 38.37], [-2.4, 5.11, 36.59], [-1.72, 3.08, 35.84], [-3.06, 3.66, 34.93], [-2.39, 1.63, 34.04], [-3.06, 3.66, 33.14], [-4.41, 4.22, 32.29], [-3.71, 2.2, 31.45], [-7.09, 5.4, 43.44], [-7.76, 0.47, 42.72], [-10.44, 5.11, 41.8], [-8.43, 5.98, 40.92], [-10.44, 5.11, 40.02], [-9.1, 4.53, 39.11], [-9.77, 6.56, 38.37], [-7.76, 0.47, 36.59], [-7.09, 5.4, 35.85], [-8.43, 5.98, 34.93], [-7.77, 3.95, 34.04], [-8.44, 5.98, 33.14], [-9.78, 6.55, 32.26], [-9.1, 4.51, 31.43], [-5.75, 1.34, 43.44], [-6.42, 3.37, 42.72], [-9.1, 1.05, 41.8], [-7.09, 1.92, 40.92], [-9.1, 1.05, 40.02], [-7.76, 0.47, 39.11], [-8.43, 2.5, 38.37], [-6.42, 3.37, 36.59], [-5.75, 1.34, 35.84], [-7.1, 1.92, 34.94], [-6.42, 6.85, 34.04], [-7.12, 1.92, 33.15], [-8.44, 2.5, 32.26], [-7.8, 0.48, 31.43], [-4.41, 4.24, 43.44], [-5.08, 6.27, 42.72], [-7.76, 3.95, 41.8], [-5.75, 4.82, 40.92], [-7.76, 3.95, 40.02], [-6.42, 3.37, 39.11], [-7.09, 5.4, 38.37], [-5.08, 6.27, 36.59], [-4.41, 4.24, 35.85], [-5.75, 4.82, 34.94], [-5.08, 2.79, 34.04], [-5.75, 4.82, 33.15], [-7.08, 5.42, 32.27], [-6.45, 3.39, 31.47], [-9.77, 6.56, 43.44], [-10.44, 1.63, 42.72], [-13.12, 6.27, 41.8], [-11.11, 0.18, 40.92], [-13.12, 6.27, 40.02], [-11.78, 5.69, 39.11], [-12.45, 0.76, 38.37], [-10.44, 1.63, 36.59], [-9.77, 6.56, 35.85], [-11.11, 0.18, 34.94], [-10.45, 5.11, 34.04], [-11.1, 0.18, 33.16], [-12.45, 0.77, 32.38], [-11.79, 5.72, 31.49], [-8.43, 2.5, 43.44], [-9.1, 4.53, 42.72], [-11.78, 2.21, 41.8], [-9.77, 3.08, 40.92], [-11.78, 2.21, 40.02], [-10.44, 1.63, 39.11], [-11.11, 3.66, 38.37], [-9.1, 4.53, 36.59], [-8.43, 2.5, 35.85], [-9.77, 3.07, 34.94], [-9.11, 1.04, 34.03], [-9.77, 3.06, 33.14], [-11.12, 3.65, 32.36], [-10.5, 1.61, 31.37], [-12.45, 0.76, 43.44], [-13.12, 2.79, 42.72], [-15.81, 0.47, 41.8], [-13.79, 1.34, 40.92], [-15.8, 0.47, 40.02], [-14.46, 6.85, 39.11], [-15.13, 1.92, 38.37], [-13.12, 2.79, 36.59], [-12.45, 0.76, 35.85], [-13.8, 1.35, 34.94], [-13.12, 6.28, 34.04], [-13.81, 1.36, 33.14], [-15.13, 1.92, 32.22], [-14.47, 6.85, 31.47], [-11.11, 3.66, 43.44], [-11.78, 5.69, 42.72], [-14.46, 3.37, 41.8], [-12.45, 4.24, 40.92], [-14.46, 3.37, 40.02], [-13.12, 2.79, 39.11], [-13.79, 4.82, 38.37], [-11.78, 5.69, 36.59], [-11.12, 3.66, 35.84], [-12.46, 4.24, 34.94], [-11.79, 2.21, 34.05], [-12.47, 4.24, 33.15], [-13.79, 4.82, 32.25], [-13.09, 2.79, 31.35]], "relaxed_positions_A": [[-10.05, 3.49, 6.96], [-12.06, 2.33, 8.24], [-12.07, 2.32, 11.03], [-8.04, 0.0, 12.3], [-12.07, 2.32, 15.41], [-10.06, 1.16, 16.68], [-10.06, 1.16, 19.47], [-12.07, 2.32, 20.74], [-10.06, 1.16, 23.84], [-12.1, 0.02, 25.1], [-14.36, 3.27, 28.53], [-9.18, 0.78, 29.13], [-12.06, 0.01, 6.96], [-14.07, 5.81, 8.24], [-14.08, 5.81, 11.03], [-10.06, 3.48, 12.3], [-14.08, 5.81, 15.41], [-12.07, 4.64, 16.68], [-12.07, 4.64, 19.47], [-14.08, 5.81, 20.74], [-12.07, 4.64, 23.84], [-14.09, 3.49, 25.38], [-15.57, 0.73, 27.75], [-11.07, 3.95, 29.78], [-6.03, 3.49, 6.96], [-8.04, 2.33, 8.24], [-8.04, 2.32, 11.03], [-4.02, 0.0, 12.3], [-8.04, 2.32, 15.41], [-6.03, 1.16, 16.68], [-6.03, 1.16, 19.47], [-8.04, 2.32, 20.74], [-6.03, 1.16, 23.84], [-8.1, -0.01, 25.12], [-9.37, 3.07, 27.71], [-5.72, 1.32, 30.15], [-8.04, 0.01, 6.96], [-10.05, 5.81, 8.24], [-10.06, 5.81, 11.03], [-6.03, 3.48, 12.3], [-10.06, 5.81, 15.41], [-8.04, 4.64, 16.68], [-8.04, 4.64, 19.47], [-10.06, 5.81, 20.74], [-8.04, 4.64, 23.84], [-10.07, 3.5, 25.01], [-11.11, 6.15, 27.71], [-7.57, 4.34, 29.2], [-2.01, 3.49, 6.96], [-4.02, 2.33, 8.24], [-4.02, 2.32, 11.03], [0.0, 0.0, 12.3], [-4.02, 2.32, 15.41], [-2.01, 1.16, 16.68], [-2.01, 1.16, 19.47], [-4.02, 2.32, 20.74], [-2.01, 1.16, 23.84], [-4.0, 6.97, 25.0], [-5.14, 3.26, 27.79], [-2.29, 1.85, 29.29], [-4.02, 0.01, 6.96], [-6.03, 5.81, 8.24], [-6.03, 5.81, 11.03], [-2.01, 3.48, 12.3], [-6.03, 5.81, 15.41], [-4.02, 4.64, 16.68], [-4.02, 4.64, 19.47], [-6.03, 5.81, 20.74], [-4.02, 4.64, 23.84], [-6.05, 3.52, 25.1], [-6.95, 6.66, 27.7], [-3.84, 5.25, 29.26], [-14.07, 3.49, 6.96], [-16.08, 2.33, 8.24], [0.0, 2.32, 11.03], [-12.07, 0.0, 12.3], [0.0, 2.32, 15.41], [-14.08, 1.16, 16.68], [-14.08, 1.16, 19.47], [0.0, 2.32, 20.74], [-14.08, 1.16, 23.84], [-0.04, 6.9, 25.11], [-1.05, 3.85, 27.79], [-12.58, 0.52, 29.77], [-16.08, 0.01, 6.96], [-2.01, 5.81, 8.24], [-2.01, 5.81, 11.03], [-14.08, 3.48, 12.3], [-2.01, 5.81, 15.41], [-16.09, 4.64, 16.68], [0.0, 4.64, 19.47], [-2.01, 5.81, 20.74], [0.0, 4.64, 23.84], [-2.05, 3.49, 25.14], [-3.98, 0.45, 27.7], [-0.29, 6.02, 29.88], [-13.78, 4.82, 43.49], [-14.45, 6.85, 42.77], [-1.05, 4.52, 41.86], [-15.12, 5.39, 40.98], [-1.05, 4.52, 40.08], [-15.79, 3.94, 39.16], [-0.38, 5.97, 38.43], [-14.45, 6.84, 36.65], [-13.78, 4.81, 35.9], [-15.12, 5.39, 34.98], [-14.45, 3.36, 34.06], [-15.11, 5.39, 33.2], [-0.38, 5.97, 32.43], [-15.76, 3.99, 31.46], [-0.38, 5.98, 43.49], [-1.05, 1.04, 42.77], [-3.73, 5.68, 41.86], [-1.72, 6.56, 40.98], [-3.73, 5.69, 40.08], [-2.39, 5.11, 39.16], [-3.06, 0.17, 38.43], [-1.05, 1.04, 36.65], [-0.38, 5.97, 35.89], [-1.72, 6.56, 34.98], [-1.04, 4.52, 34.08], [-1.72, 6.56, 33.21], [-3.05, 0.16, 32.32], [-2.35, 5.14, 31.47], [-15.12, 1.91, 43.49], [-15.79, 3.94, 42.77], [-2.39, 1.62, 41.86], [-0.38, 2.49, 40.98], [-2.39, 1.62, 40.08], [-1.05, 1.04, 39.16], [-1.72, 3.07, 38.43], [-15.79, 3.94, 36.65], [-15.12, 1.91, 35.89], [-0.37, 2.49, 34.96], [-15.79, 0.47, 34.07], [-0.36, 2.5, 33.16], [-1.69, 3.11, 32.3], [-1.05, 1.02, 31.48], [-3.06, 0.17, 43.49], [-3.73, 2.2, 42.77], [-6.41, 6.85, 41.86], [-4.4, 0.75, 40.98], [-6.41, 6.85, 40.08], [-5.07, 6.27, 39.16], [-5.74, 1.33, 38.43], [-3.73, 2.2, 36.65], [-3.06, 0.17, 35.9], [-4.4, 0.75, 34.97], [-3.73, 5.68, 34.07], [-4.39, 0.74, 33.19], [-5.74, 1.33, 32.37], [-5.03, 6.21, 31.51], [-1.72, 3.07, 43.49], [-2.39, 5.11, 42.77], [-5.07, 2.78, 41.86], [-3.06, 3.65, 40.98], [-5.07, 2.78, 40.08], [-3.73, 2.2, 39.16], [-4.4, 4.23, 38.43], [-2.39, 5.1, 36.65], [-1.71, 3.07, 35.88], [-3.05, 3.65, 34.97], [-2.38, 1.63, 34.06], [-3.04, 3.66, 33.18], [-4.4, 4.2, 32.32], [-3.68, 2.19, 31.5], [-7.08, 5.4, 43.49], [-7.75, 0.46, 42.77], [-10.43, 5.1, 41.86], [-8.42, 5.98, 40.98], [-10.43, 5.1, 40.08], [-9.09, 4.53, 39.16], [-9.76, 6.56, 38.43], [-7.75, 0.46, 36.65], [-7.08, 5.39, 35.89], [-8.42, 5.98, 34.97], [-7.75, 3.94, 34.07], [-8.43, 5.98, 33.17], [-9.78, 6.54, 32.31], [-9.1, 4.51, 31.48], [-5.74, 1.33, 43.49], [-6.41, 3.36, 42.77], [-9.09, 1.04, 41.86], [-7.08, 1.91, 40.98], [-9.09, 1.04, 40.08], [-7.75, 0.46, 39.16], [-8.42, 2.49, 38.43], [-6.41, 3.36, 36.65], [-5.74, 1.33, 35.88], [-7.08, 1.91, 34.97], [-6.41, 6.84, 34.08], [-7.09, 1.91, 33.18], [-8.43, 2.49, 32.29], [-7.79, 0.48, 31.48], [-4.4, 4.24, 43.49], [-5.07, 6.27, 42.77], [-7.75, 3.94, 41.86], [-5.74, 4.81, 40.98], [-7.75, 3.94, 40.08], [-6.41, 3.36, 39.16], [-7.08, 5.39, 38.43], [-5.07, 6.26, 36.65], [-4.4, 4.23, 35.89], [-5.74, 4.81, 34.97], [-5.06, 2.79, 34.08], [-5.74, 4.81, 33.19], [-7.07, 5.42, 32.31], [-6.44, 3.39, 31.5], [-9.76, 6.56, 43.49], [-10.43, 1.62, 42.77], [-13.11, 6.27, 41.86], [-11.1, 0.17, 40.98], [-13.11, 6.27, 40.08], [-11.77, 5.69, 39.16], [-12.44, 0.75, 38.43], [-10.43, 1.62, 36.65], [-9.76, 6.55, 35.89], [-11.09, 0.17, 34.98], [-10.44, 5.1, 34.07], [-11.1, 0.17, 33.2], [-12.44, 0.77, 32.42], [-11.78, 5.71, 31.54], [-8.42, 2.49, 43.49], [-9.09, 4.53, 42.77], [-11.77, 2.2, 41.86], [-9.76, 3.07, 40.98], [-11.77, 2.2, 40.08], [-10.43, 1.62, 39.16], [-11.1, 3.65, 38.43], [-9.09, 4.52, 36.65], [-8.42, 2.49, 35.89], [-9.76, 3.07, 34.97], [-9.1, 1.04, 34.06], [-9.76, 3.05, 33.18], [-11.11, 3.62, 32.38], [-10.49, 1.58, 31.41], [-12.44, 0.75, 43.49], [-13.11, 2.78, 42.77], [-15.79, 0.46, 41.86], [-13.78, 1.33, 40.98], [-15.79, 0.46, 40.08], [-14.45, 6.85, 39.16], [-15.12, 1.91, 38.43], [-13.11, 2.78, 36.65], [-12.44, 0.75, 35.89], [-13.79, 1.34, 34.98], [-13.11, 6.27, 34.08], [-13.79, 1.35, 33.19], [-15.12, 1.9, 32.27], [-14.45, 6.84, 31.51], [-11.1, 3.65, 43.49], [-11.77, 5.69, 42.77], [-14.45, 3.36, 41.86], [-12.44, 4.23, 40.98], [-14.45, 3.36, 40.08], [-13.11, 2.78, 39.16], [-13.78, 4.81, 38.43], [-11.77, 5.68, 36.65], [-11.1, 3.65, 35.88], [-12.45, 4.23, 34.97], [-11.78, 2.2, 34.08], [-12.45, 4.22, 33.19], [-13.78, 4.81, 32.3], [-13.08, 2.77, 31.39]], "largest_force_eV_per_A": 0.054}, "notes_on_the_results": {"warnings": ["The joined cell has rearranged, moving an atom of Se in InSe by 1.7 Å, and another search could end elsewhere.", "The crystals have begun to react or mix, and the values include that. These atoms have lost at least half of their shortest bonds to their own crystal, and are bonded to the other: 1 Se of InSe (from In to Ti)."]}, "run_times": ["structure search with the learned potential PET-MAD and D3 (264 atoms): 361 s on 16 vCPUs (AMD EPYC).", "r²SCAN+rVV10 potentials and edges of a bulk crystal in our DFT code (4 atoms): 8 s on 16 vCPUs (Intel Xeon).", "HSE06 band edges of a bulk crystal in our DFT code (4 atoms): 13 s on 16 vCPUs (AMD EPYC).", "r²SCAN+rVV10 relaxation of a slab in our DFT code, 3 runs (96 to 264 atoms): 64 to 1,319 s each on 16 vCPUs (AMD EPYC, Intel Xeon).", "r²SCAN+rVV10 single point of a slab in our DFT code (264 atoms): 455 s on 60 vCPUs (AMD EPYC).", "r²SCAN+rVV10 single point of a slab in our DFT code, 2 runs (96 to 168 atoms): 225 to 258 s each on 16 vCPUs (Intel Xeon)."]}